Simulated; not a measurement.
{"material": "I4/mcm Ba₃SiO₅(112) on C2/c LiTa₃O₈(110)", "family": "junctions of semiconductors and insulators", "design": {"substrate": "LiTa3O8", "film": "Ba3SiO5", "fit": 1}, "method": "One abrupt interface between two stoichiometric slabs in vacuum, at 0 K, with the film strained to the substrate. Indices are on the axes of each space group's standard setting. Each crystal was relaxed beforehand in r²SCAN+rVV10 in VASP. The learned potential PET-MAD ranked its faces and endings, and with D3 chose the arrangement, and but for magnetic metals and some other magnets set the film's thinning and inner displacements and each slab's far face, which DFT holds as they are. r²SCAN+rVV10 in our DFT code (PAW, 480 eV, dipole correction) relaxed up to 6 Å on each side of the interface, and the same atoms of each slab alone, for up to three pairs of endings. The values are those of the pair with the highest work of separation less the cost of its two cuts, which is the potential's less what the bare slabs gain in DFT. That pair's bare film is then compared, by its shape, with a table, made once beforehand, of the substrates that this library's calculations relaxed for the same cut of its face. Here the most like of them lies clearly above the lowest in a cell that tiles this one, of those with no more paired anions. So the film is also started from that lowest slab, strained to fit, and relaxed and run in the same way as the search's. It ends 0.12 J/m² lower, so the work of separation, the film's bare levels and the dipole are that film's. The field that carries the film's band edges to the interface in the joined cell is still fitted with the search's own film. Band edges are those of the unstrained bulk crystals in HSE06, plus any spin–orbit shift, lined up by the atoms' potentials in each slab's middle, and followed to the interface along any field there. The spin–orbit shifts of LiTa₃O₈ and Ba₃SiO₅ are from r²SCAN in VASP.", "check_against_measurements": {"summary": "The valence offsets were compared with published measurements on 103 pairs, whatever face was measured, and the conduction offsets on 40, many of them derived from measured gaps. They were 0.91 and 0.93 eV off (root mean square). Half of the valence offsets were within 0.38 eV, but 19 missed by over 1 eV, and the worst by 3.9 eV. Sorted afterwards, those with a face that is said to be made neutral by a partly filled plane, or with a warning of a field, did no better than predicting no change, and those with a gap of over 6 eV were about 1.2 eV off. The work and the dipole are unchecked. About a fifth of the library was added after this comparison: most of its magnets, ordered alloys and semimetals, every crystal of over 24 atoms, and those with Pr, Nd or a noble gas.", "properties": {"valence offset": {"bar": "missed, with a mean error in a change of 0.92 eV, against a bar of 0.35 and 1.76 for predicting no change", "least_change_taken_as_resolved": "0.95 eV"}, "conduction offset": {"bar": "missed, with a mean error in a change of 0.70 eV, against a bar of 0.35 and 1.42 for predicting no change", "least_change_taken_as_resolved": "0.95 eV"}}}, "known_limit": "Our DFT code often warns that a k-mesh, which is shifted off Γ, lacks the crystal's symmetry. For 107 bulk crystals with that warning, the HSE06 gaps were within 0.1 eV of VASP's. Its effect on the slabs is untested.", "warnings": ["Nothing tests how far the two crystals would react in time, or whether this interface could be grown. Other faces, endings or oxygen contents can give very different values."], "caution": "Some of these results are doubtful; see the notes after them.", "substrate": {"formula": "LiTa3O8", "space_group": "C2/c", "lattice_lengths_A": [9.385, 11.5, 5.027], "face": "(110)", "cells_in_the_ending": 1, "outer_planes_before_relaxing": "Li, O at 0.6 Å, O at 1.8 Å, TaO at 2.4 Å (the cut goes through a plane of O₂, and leaves it partly filled, with O)", "on_the_relaxed_bare_face": "each element's outermost atom lies at a depth of 0.0 Å for Li, 0.2 Å for O and 1.8 Å for Ta", "hse06_gap_eV": 4.9, "r2scan_rvv10_gap_without_spin_orbit_coupling_eV": 3.9, "spin_orbit_coupling_included": true, "bare_ionisation_energy_eV": 7.36, "bare_electron_affinity_eV": 2.46}, "film": {"formula": "Ba3SiO5", "space_group": "I4/mcm", "lattice_lengths_A": [7.252, 7.252, 11.241], "face": "(112)", "cells_in_the_ending": 1, "outer_planes_before_relaxing": "Ba₂O, BaO₂ at 1.3 Å, O at 1.6 Å, Si₂O₂ at 1.9 Å (the cut goes through a plane of Ba₄O₂, and leaves it partly filled, with Ba₂O)", "on_the_relaxed_bare_face": "each element's outermost atom lies at a depth of 0.0 Å for Ba, 0.1 Å for O and 1.7 Å for Si", "note": "The lattice lengths are the unstrained crystal's, and the bare levels the strained film's.", "hse06_gap_eV": 4.94, "r2scan_rvv10_gap_without_spin_orbit_coupling_eV": 3.93, "spin_orbit_coupling_included": true, "bare_ionisation_energy_eV": 3.23, "bare_electron_affinity_eV": -1.71}, "fit": "1 cell of Ba₃SiO₅(112) on 2 of LiTa₃O₈(110), with [11-1] along [1-10], in 74.6 Å² and 234 atoms; the film is strained by −1.7% and −2.7% in the plane and +1.7% along its normal", "values": {"valence_offset_eV": 2.32, "conduction_offset_eV": 2.36, "work_of_separation_J_per_m2": 1.02, "shortest_distance_across_A": 1.9, "interface_dipole_eV": -1.81, "alignment": "staggered (type II), with the lower conduction edge in LiTa₃O₈ and the higher valence edge in Ba₃SiO₅"}, "standard_errors": {}, "definitions": {"valence_offset_eV": "The film's valence edge less the substrate's.", "conduction_offset_eV": "The film's conduction edge less the substrate's.", "work_of_separation_J_per_m2": "The energy to part the interface into two relaxed slabs, with the film still strained.", "shortest_distance_across_A": "The shortest distance between an atom of the substrate and one of the film.", "interface_dipole_eV": "How far joining raises the film's levels against the substrate's, from where a common vacuum level puts them."}, "search": ["the learned potential PET-MAD, with D3's dispersion, relaxed 32 placings of 2 pairs of endings, and has a work of separation of 1.25 J/m² for this one, against its own bare slabs", "LiTa₃O₈ ends, before relaxing and in one cell of its face, in Li, O at 0.6 Å, O at 1.8 Å, TaO at 2.4 Å (the cut goes through a plane of O₂, and leaves it partly filled, with O)", "Ba₃SiO₅ ends, before relaxing and in one cell of its face, in Ba₂O, BaO₂ at 1.3 Å, O at 1.6 Å, Si₂O₂ at 1.9 Å (the cut goes through a plane of Ba₄O₂, and leaves it partly filled, with Ba₂O)"], "other_endings": ["with LiTa₃O₈ ending in O, O at 1.3 Å, LiTaO at 1.8 Å, O at 2.1 Å (the cut goes through a plane of O₂, and leaves it partly filled, with O), the search's own cells rank 0.64 J/m² behind in the same DFT, and that pair was taken no further"], "bonding": "shortest distance across 1.90 Å (O–Li, the film's atom first); contacts within 1.17 times their covalent radii and 0.7 Å of both atoms' shortest: O–Li 6.7 per nm² at 1.90–1.99 Å, Ba–O 9.4 per nm² at 2.59–3.14 Å", "structure": {"cell_A": [[-0.063, 7.421, 0.0], [-10.054, 0.0, 0.0], [0.0, 0.0, 56.0]], "symbols": "Li O O Ta O O O O Ta Ta O O O O Ta Ta O O O O Li Ta O O O O Ta Li O O O O Ta Ta O O O O Ta Ta O O O O Li Ta O O O O Ta Li O O O O Ta Ta O O O O Ta Ta O O O O Ta O O Li Li O O Ta O O O O Ta Ta O O O O Ta Ta O O O O Li Ta O O O O Ta Li O O O O Ta Ta O O O O Ta Ta O O O O Li Ta O O O O Ta Li O O O O Ta Ta O O O O Ta Ta O O O O Ta O O Li Ba Ba O O O Ba O Si Si O O O Ba O O O Ba Ba Ba Ba O O O Ba O Si Si O O O Ba O O O Ba Ba Ba Ba O O O Ba O Si Si O O O Ba O O O Ba Ba Ba Ba O O O Ba O Si Si O O O Ba O O O Ba Ba Ba Ba O O O Ba O Si Si O O O Ba O O O Ba Ba", "substrate_atoms": 144, "positions_from_the_learned_potential_A": [[-2.0, 1.61, 6.65], [-3.34, 0.33, 6.55], [-0.6, 1.61, 7.84], [-4.03, 0.58, 8.16], [-3.05, 2.33, 8.4], [-5.13, 6.4, 8.57], [-2.42, 0.04, 9.34], [-1.06, 4.04, 9.34], [-1.53, 2.25, 9.49], [-1.47, 5.88, 9.78], [-4.92, 1.31, 10.35], [-3.18, 5.13, 10.44], [-2.41, 2.24, 11.21], [-0.63, 6.09, 11.43], [-3.99, 1.48, 12.05], [-3.98, 5.06, 12.15], [-4.74, 3.37, 12.22], [-3.15, 7.17, 12.28], [-0.56, 0.89, 13.03], [-2.39, 4.85, 13.11], [-1.45, 3.03, 13.36], [-1.49, 6.64, 13.4], [-4.9, 5.74, 13.83], [-3.2, 1.99, 13.93], [-2.21, 6.89, 15.11], [-0.51, 3.14, 15.2], [-3.91, 2.25, 15.63], [-3.96, 5.86, 15.67], [-3.02, 4.03, 15.93], [-4.79, 0.57, 16.0], [-2.25, 1.71, 16.73], [-0.68, 5.51, 16.8], [-1.4, 3.79, 16.89], [-1.45, 7.39, 16.92], [-4.76, 2.82, 17.64], [-3.07, 6.61, 17.7], [-2.27, 3.77, 18.61], [-0.52, 0.14, 18.67], [-3.9, 2.99, 19.39], [-3.94, 6.59, 19.41], [-4.66, 4.86, 19.5], [-3.03, 1.24, 19.57], [-0.49, 2.38, 20.3], [-2.32, 6.34, 20.38], [-1.38, 4.52, 20.63], [-1.37, 0.71, 20.67], [-4.84, 7.23, 21.1], [-3.13, 3.48, 21.2], [-2.08, 0.96, 22.38], [-0.44, 4.63, 22.47], [-3.85, 3.74, 22.91], [-3.9, 7.35, 22.94], [-2.96, 5.52, 23.2], [-4.72, 2.06, 23.27], [-2.19, 3.21, 24.01], [-0.59, 7.0, 24.1], [-1.36, 5.31, 24.13], [-1.31, 1.46, 24.22], [-4.73, 4.28, 24.87], [-2.88, 0.67, 25.05], [-2.16, 5.21, 25.87], [-0.36, 1.67, 25.94], [-3.85, 4.47, 26.49], [-3.72, 0.67, 26.82], [-4.28, 6.29, 26.99], [-2.88, 2.83, 26.82], [-0.18, 3.96, 27.67], [-2.14, 0.59, 27.78], [-1.27, 2.37, 27.98], [-4.66, 1.27, 28.45], [-2.05, 2.92, 29.5], [-4.32, 0.61, 31.38], [-7.02, 1.61, 6.65], [-8.36, 0.33, 6.55], [-5.62, 1.61, 7.84], [-9.05, 0.58, 8.16], [-8.08, 2.33, 8.4], [-0.1, 6.4, 8.57], [-7.44, 0.04, 9.34], [-6.08, 4.04, 9.34], [-6.55, 2.25, 9.49], [-6.5, 5.88, 9.78], [-9.95, 1.31, 10.35], [-8.21, 5.13, 10.44], [-7.44, 2.24, 11.21], [-5.66, 6.09, 11.43], [-9.02, 1.48, 12.05], [-9.0, 5.06, 12.15], [-9.77, 3.37, 12.22], [-8.18, 7.17, 12.28], [-5.58, 0.89, 13.03], [-7.41, 4.85, 13.11], [-6.47, 3.03, 13.36], [-6.52, 6.64, 13.4], [-9.93, 5.74, 13.83], [-8.22, 1.99, 13.93], [-7.24, 6.89, 15.11], [-5.53, 3.14, 15.2], [-8.94, 2.25, 15.63], [-8.99, 5.86, 15.67], [-8.05, 4.03, 15.93], [-9.81, 0.57, 16.0], [-7.27, 1.71, 16.73], [-5.71, 5.51, 16.8], [-6.43, 3.79, 16.89], [-6.47, 7.39, 16.92], [-9.79, 2.82, 17.64], [-8.1, 6.61, 17.7], [-7.3, 3.77, 18.61], [-5.55, 0.14, 18.67], [-8.92, 2.99, 19.39], [-8.97, 6.59, 19.41], [-9.69, 4.86, 19.5], [-8.06, 1.24, 19.57], [-5.52, 2.38, 20.3], [-7.35, 6.34, 20.38], [-6.41, 4.52, 20.63], [-6.39, 0.71, 20.67], [-9.86, 7.23, 21.1], [-8.16, 3.48, 21.2], [-7.11, 0.96, 22.38], [-5.47, 4.63, 22.47], [-8.88, 3.74, 22.91], [-8.92, 7.35, 22.94], [-7.98, 5.52, 23.2], [-9.75, 2.06, 23.27], [-7.22, 3.21, 24.03], [-5.62, 7.02, 24.09], [-6.38, 5.32, 24.12], [-6.31, 1.48, 24.25], [-9.71, 4.31, 24.88], [-7.91, 0.72, 25.1], [-7.13, 5.25, 25.88], [-5.4, 1.66, 25.97], [-8.84, 4.51, 26.51], [-8.78, 0.75, 26.81], [-9.27, 6.35, 26.99], [-7.86, 2.91, 27.0], [-5.11, 3.92, 27.86], [-7.23, 0.59, 27.89], [-6.22, 2.3, 28.12], [-9.74, 1.36, 28.47], [-6.78, 2.55, 29.82], [-8.07, 3.64, 30.8], [-3.99, 5.81, 49.29], [-9.7, 2.92, 49.45], [-1.5, 4.97, 49.18], [-5.18, 3.77, 48.2], [-7.79, 3.78, 48.32], [-6.36, 1.35, 48.31], [-6.42, 6.14, 48.14], [-6.52, 4.57, 47.72], [-1.5, 4.59, 47.6], [-9.04, 1.12, 47.96], [-3.89, 0.5, 48.01], [-1.39, 2.97, 47.43], [-1.42, 0.4, 47.33], [-2.84, 5.2, 46.9], [-0.24, 5.27, 46.82], [-6.59, 4.56, 46.07], [-9.01, 2.97, 45.77], [-3.93, 2.94, 45.84], [-8.37, 6.67, 45.96], [-4.72, 6.64, 45.78], [-6.45, 1.44, 45.55], [-0.14, 0.6, 44.64], [-2.75, 0.57, 44.64], [-1.48, 5.49, 44.39], [-1.48, 2.89, 44.22], [-1.45, 1.28, 43.94], [-6.47, 1.27, 43.91], [-3.99, 4.99, 43.93], [-9.02, 4.98, 43.93], [-6.54, 7.09, 43.6], [-6.51, 4.51, 43.4], [-7.78, 1.97, 43.23], [-5.16, 1.98, 43.24], [-1.45, 1.1, 42.31], [-4.02, 7.01, 42.0], [-9.03, 7.01, 42.0], [-3.28, 3.31, 42.0], [-9.7, 3.29, 42.0], [-1.48, 5.49, 41.69], [-5.21, 4.63, 40.77], [-7.82, 4.61, 40.76], [-6.48, 2.09, 40.6], [-6.51, 6.93, 40.4], [-6.51, 5.33, 40.09], [-1.48, 5.32, 40.06], [-8.99, 1.61, 40.08], [-3.96, 1.61, 40.08], [-1.48, 3.72, 39.75], [-1.45, 1.14, 39.55], [-2.79, 6.02, 39.37], [-0.17, 6.03, 39.39], [-6.51, 5.15, 38.46], [-9.02, 3.64, 38.15], [-3.98, 3.64, 38.15], [-8.34, 7.36, 38.15], [-4.71, 7.34, 38.15], [-6.48, 2.12, 37.84], [-0.15, 1.26, 36.92], [-2.76, 1.24, 36.91], [-1.48, 6.14, 36.75], [-1.45, 3.56, 36.54], [-1.45, 1.97, 36.24], [-6.48, 1.94, 36.2], [-3.99, 5.65, 36.28], [-9.06, 5.65, 36.28], [-6.48, 0.35, 35.87], [-6.51, 5.16, 35.74], [-7.8, 2.65, 35.51], [-5.17, 2.64, 35.54], [-1.44, 1.79, 34.61], [-3.9, 0.19, 34.35], [-9.08, 0.32, 34.39], [-3.25, 3.93, 34.33], [-9.64, 4.09, 34.1], [-1.59, 6.17, 34.08], [-5.2, 5.17, 33.2], [-7.74, 5.74, 33.49], [-6.39, 2.57, 32.89], [-6.06, 0.04, 32.18], [-6.48, 5.89, 32.47], [-1.59, 6.09, 32.41], [-8.81, 2.36, 32.13], [-3.97, 2.29, 32.21], [-1.66, 4.48, 32.12], [-1.37, 1.86, 31.72], [-2.93, 6.84, 31.84], [-0.24, 6.84, 31.92], [-6.85, 5.1, 31.1], [-4.03, 4.38, 30.65], [-8.24, 0.17, 30.45]], "relaxed_positions_A": [[-2.0, 1.61, 6.65], [-3.34, 0.33, 6.55], [-0.6, 1.61, 7.84], [-4.03, 0.58, 8.16], [-3.05, 2.33, 8.4], [-5.13, 6.4, 8.57], [-2.42, 0.04, 9.34], [-1.06, 4.04, 9.34], [-1.53, 2.25, 9.49], [-1.47, 5.88, 9.78], [-4.92, 1.31, 10.35], [-3.18, 5.13, 10.44], [-2.41, 2.24, 11.21], [-0.63, 6.09, 11.43], [-3.99, 1.48, 12.05], [-3.98, 5.06, 12.15], [-4.74, 3.37, 12.22], [-3.15, 7.17, 12.28], [-0.56, 0.89, 13.03], [-2.39, 4.85, 13.11], [-1.45, 3.03, 13.36], [-1.49, 6.64, 13.4], [-4.9, 5.74, 13.83], [-3.2, 1.99, 13.93], [-2.21, 6.89, 15.11], [-0.51, 3.14, 15.2], [-3.91, 2.25, 15.63], [-3.96, 5.86, 15.67], [-3.02, 4.03, 15.93], [-4.79, 0.57, 16.0], [-2.25, 1.71, 16.73], [-0.68, 5.51, 16.8], [-1.4, 3.79, 16.89], [-1.45, 7.39, 16.92], [-4.76, 2.82, 17.64], [-3.07, 6.61, 17.7], [-2.27, 3.77, 18.61], [-0.52, 0.14, 18.67], [-3.9, 2.99, 19.39], [-3.94, 6.59, 19.41], [-4.66, 4.86, 19.5], [-3.03, 1.24, 19.57], [-0.49, 2.38, 20.3], [-2.32, 6.34, 20.38], [-1.38, 4.52, 20.63], [-1.37, 0.71, 20.67], [-4.84, 7.23, 21.1], [-3.13, 3.48, 21.2], [-2.08, 0.96, 22.38], [-0.44, 4.63, 22.47], [-3.85, 3.74, 22.91], [-3.9, 7.35, 22.94], [-2.96, 5.52, 23.2], [-4.72, 2.06, 23.27], [-2.18, 3.2, 24.0], [-0.59, 6.99, 24.1], [-1.36, 5.29, 24.15], [-1.31, 1.45, 24.24], [-4.72, 4.28, 24.88], [-2.89, 0.69, 25.05], [-2.17, 5.22, 25.87], [-0.36, 1.67, 25.94], [-3.87, 4.48, 26.51], [-3.73, 0.69, 26.83], [-4.29, 6.3, 26.98], [-2.89, 2.84, 26.84], [-0.21, 3.97, 27.66], [-2.14, 0.58, 27.77], [-1.28, 2.37, 28.01], [-4.66, 1.29, 28.45], [-2.05, 2.91, 29.52], [-4.33, 0.64, 31.44], [-7.02, 1.61, 6.65], [-8.36, 0.33, 6.55], [-5.62, 1.61, 7.84], [-9.05, 0.58, 8.16], [-8.08, 2.33, 8.4], [-0.1, 6.4, 8.57], [-7.44, 0.04, 9.34], [-6.08, 4.04, 9.34], [-6.55, 2.25, 9.49], [-6.5, 5.88, 9.78], [-9.95, 1.31, 10.35], [-8.21, 5.13, 10.44], [-7.44, 2.24, 11.21], [-5.66, 6.09, 11.43], [-9.02, 1.48, 12.05], [-9.0, 5.06, 12.15], [-9.77, 3.37, 12.22], [-8.18, 7.17, 12.28], [-5.58, 0.89, 13.03], [-7.41, 4.85, 13.11], [-6.47, 3.03, 13.36], [-6.52, 6.64, 13.4], [-9.93, 5.74, 13.83], [-8.22, 1.99, 13.93], [-7.24, 6.89, 15.11], [-5.53, 3.14, 15.2], [-8.94, 2.25, 15.63], [-8.99, 5.86, 15.67], [-8.05, 4.03, 15.93], [-9.81, 0.57, 16.0], [-7.27, 1.71, 16.73], [-5.71, 5.51, 16.8], [-6.43, 3.79, 16.89], [-6.47, 7.39, 16.92], [-9.79, 2.82, 17.64], [-8.1, 6.61, 17.7], [-7.3, 3.77, 18.61], [-5.55, 0.14, 18.67], [-8.92, 2.99, 19.39], [-8.97, 6.59, 19.41], [-9.69, 4.86, 19.5], [-8.06, 1.24, 19.57], [-5.52, 2.38, 20.3], [-7.35, 6.34, 20.38], [-6.41, 4.52, 20.63], [-6.39, 0.71, 20.67], [-9.86, 7.23, 21.1], [-8.16, 3.48, 21.2], [-7.11, 0.96, 22.38], [-5.47, 4.63, 22.47], [-8.88, 3.74, 22.91], [-8.92, 7.35, 22.94], [-7.98, 5.52, 23.2], [-9.75, 2.06, 23.27], [-7.21, 3.21, 24.02], [-5.63, 7.01, 24.09], [-6.39, 5.31, 24.14], [-6.31, 1.47, 24.27], [-9.71, 4.31, 24.89], [-7.91, 0.74, 25.11], [-7.14, 5.25, 25.88], [-5.4, 1.67, 25.96], [-8.86, 4.52, 26.53], [-8.78, 0.75, 26.84], [-9.28, 6.36, 27.01], [-7.87, 2.92, 27.03], [-5.14, 3.93, 27.85], [-7.22, 0.6, 27.88], [-6.23, 2.31, 28.15], [-9.74, 1.37, 28.47], [-6.79, 2.57, 29.83], [-8.07, 3.67, 30.84], [-4.0, 5.81, 49.34], [-9.71, 2.93, 49.49], [-1.51, 4.98, 49.23], [-5.19, 3.77, 48.24], [-7.8, 3.78, 48.36], [-6.37, 1.35, 48.36], [-6.43, 6.14, 48.18], [-6.53, 4.57, 47.76], [-1.51, 4.59, 47.65], [-9.05, 1.12, 48.0], [-3.9, 0.51, 48.06], [-1.4, 2.98, 47.47], [-1.43, 0.41, 47.38], [-2.85, 5.21, 46.94], [-0.25, 5.28, 46.86], [-6.6, 4.56, 46.11], [-9.02, 2.98, 45.81], [-3.94, 2.95, 45.88], [-8.38, 6.68, 46.0], [-4.73, 6.65, 45.83], [-6.46, 1.44, 45.6], [-0.15, 0.6, 44.68], [-2.76, 0.58, 44.69], [-1.49, 5.49, 44.43], [-1.49, 2.89, 44.26], [-1.46, 1.28, 43.99], [-6.48, 1.27, 43.95], [-4.0, 4.99, 43.97], [-9.03, 4.99, 43.97], [-6.55, 7.09, 43.65], [-6.52, 4.51, 43.44], [-7.79, 1.97, 43.27], [-5.17, 1.99, 43.28], [-1.46, 1.11, 42.35], [-4.03, 7.02, 42.05], [-9.04, 7.01, 42.04], [-3.29, 3.31, 42.04], [-9.71, 3.3, 42.05], [-1.49, 5.5, 41.73], [-5.22, 4.64, 40.82], [-7.83, 4.62, 40.81], [-6.49, 2.09, 40.64], [-6.52, 6.93, 40.44], [-6.52, 5.33, 40.14], [-1.49, 5.32, 40.1], [-9.0, 1.62, 40.12], [-3.97, 1.62, 40.12], [-1.49, 3.72, 39.8], [-1.46, 1.14, 39.59], [-2.8, 6.02, 39.42], [-0.18, 6.04, 39.43], [-6.52, 5.16, 38.5], [-9.03, 3.65, 38.2], [-3.99, 3.64, 38.19], [-8.35, 7.36, 38.19], [-4.72, 7.35, 38.19], [-6.49, 2.13, 37.88], [-0.16, 1.26, 36.97], [-2.77, 1.25, 36.96], [-1.49, 6.14, 36.79], [-1.46, 3.56, 36.59], [-1.46, 1.97, 36.28], [-6.5, 1.95, 36.24], [-4.0, 5.67, 36.28], [-9.08, 5.67, 36.27], [-6.49, 0.36, 35.9], [-6.52, 5.17, 35.78], [-7.8, 2.66, 35.55], [-5.18, 2.65, 35.58], [-1.45, 1.8, 34.65], [-3.91, 0.2, 34.43], [-9.09, 0.32, 34.45], [-3.25, 3.95, 34.38], [-9.66, 4.1, 34.17], [-1.59, 6.18, 34.13], [-5.21, 5.18, 33.22], [-7.75, 5.74, 33.5], [-6.39, 2.59, 32.95], [-6.07, 0.06, 32.21], [-6.48, 5.9, 32.5], [-1.6, 6.12, 32.46], [-8.79, 2.36, 32.12], [-3.99, 2.35, 32.21], [-1.68, 4.52, 32.14], [-1.39, 1.89, 31.8], [-2.94, 6.88, 31.89], [-0.26, 6.88, 31.96], [-6.83, 5.13, 31.11], [-4.02, 4.44, 30.71], [-8.26, 0.2, 30.54]], "largest_force_eV_per_A": 0.034}, "notes_on_the_results": {"warnings": ["LiTa₃O₈'s bare levels, and so the dipole, are those of its partly filled plane, and may be far from a real surface's. So may the line-up, where the crystals hardly bond.", "Ba₃SiO₅'s bare levels, and so the dipole, are those of its partly filled plane, and may be far from a real surface's. So may the line-up, where the crystals hardly bond.", "The joined cell has rearranged, moving an atom of Li in LiTa₃O₈ by 2.4 Å, and another search could end elsewhere.", "The crystals have begun to react or mix, and the values include that. These atoms have lost at least half of their shortest bonds to their own crystal, and are bonded to the other: 1 O of LiTa₃O₈ (from Li to Ba) and 2 Li of LiTa₃O₈ (from O to O).", "Alone, the slab of Ba₃SiO₅ has rearranged, moving an atom of Ba by 3.2 Å. Its bare levels are that slab's, and the work is measured against it.", "The joined cell is the search's own, and wasn't started again from the lower bare film, so it may not be the lowest. A lower one would have a higher work, and could have another line-up and dipole.", "The comparison with measurements had each search's own bare slabs and joined cell, so it doesn't test a work that is found this way."]}, "run_times": ["structure search with the learned potential PET-MAD and D3 (234 atoms): 1,012 s on 16 vCPUs (AMD EPYC).", "r²SCAN+rVV10 potentials and edges of a bulk crystal in our DFT code, 2 runs (18 to 24 atoms): 9 to 10 s each on 16 vCPUs (AMD EPYC).", "HSE06 band edges of a bulk crystal in our DFT code (24 atoms): 12 s on 60 vCPUs (AMD EPYC).", "HSE06 band edges of a bulk crystal in our DFT code (18 atoms): 22 s on 16 vCPUs (Intel Xeon).", "r²SCAN+rVV10 relaxation of a slab in our DFT code, 5 runs (90 to 234 atoms): 56 to 938 s each on 16 vCPUs (AMD EPYC).", "r²SCAN+rVV10 single point of a slab in our DFT code, 5 runs (90 to 234 atoms): 85 to 308 s each on 16 vCPUs (AMD EPYC, Intel Xeon).", "r²SCAN+rVV10 relaxation of the film that starts from the table's slab in our DFT code (90 atoms): 71 s on 16 vCPUs (Intel Xeon).", "r²SCAN+rVV10 single point of the film that starts from the table's slab in our DFT code (90 atoms): 57 s on 16 vCPUs (Intel Xeon).", "HSE06 band edges of LiTa₃O₈, at listed points and over the zone, in our DFT code (24 atoms): 21 s on 16 vCPUs (AMD EPYC).", "HSE06 band edges of Ba₃SiO₅, at listed points and over the zone, in our DFT code (18 atoms): 20 s on 16 vCPUs (AMD EPYC)."]}